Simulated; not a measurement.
{"formula": "K3ScP2", "space_group": "Ibam", "property": "effective masses", "method": {"name": "r²SCAN+rVV10 without spin–orbit coupling or phonons, as the bare bands' conductivity masses, averaged over each edge's carriers at 300 K", "program": "The DFT code and BoltzTraP2 26.3.1", "known_error": "In our tests against HSE06 with spin–orbit coupling, r²SCAN's mean masses were 8% off for the electrons of 12 semiconductors and 13% off for the holes of nine, which were mostly too light."}, "notes": ["A carrier's mass is the harmonic mean over directions.", "The distance to the next band is the least at one k-point, among the states within 0.1 eV of the edge.", "The remaining notes are on the crystal's structure and ground state.", "The gap in r²SCAN+rVV10 is typically 20 to 30% too narrow, by our tests."], "values": {"electron_mass_mₑ": 0.66, "electron_masses_by_direction_mₑ": {"along a": 0.56, "along b": 0.71, "along c": 0.74}, "electron_density_of_states_mass_mₑ": 0.63, "effective_density_of_conduction_states_at_300_K_per_cm3": 1.2e+19, "conduction_bottom_at": "Γ", "distance_to_the_next_conduction_band_eV": 0.39, "hole_mass_mₑ": 1.2, "hole_masses_by_direction_mₑ": {"along c": 0.54, "along a": 1.6, "along b": 19}, "hole_density_of_states_mass_mₑ": 1.9, "effective_density_of_valence_states_at_300_K_per_cm3": 6.7e+19, "valence_top_at": "Γ", "distance_to_the_next_valence_band_eV": 0.43}, "structure": {"cell": {"a": 7.683, "b": 14.488, "c": 6.727}, "sites": [["K", "4a", 0, 0, 0.25], ["K", "8j", 0.2097, 0.3115, 0], ["Sc", "4b", 0.5, 0, 0.25], ["P", "8j", 0.1855, 0.5944, 0]], "relaxed_in": "r²SCAN+rVV10", "starting_structure": "a guess, made by putting other elements into another crystal's structure, and relaxing or resizing it with learned potentials"}, "ground_state": {"method": "r²SCAN+rVV10", "program": "dft", "energy_above_hull_meV_per_atom": 0, "magnetic_order": "none"}, "run_times": {"this_property": ["r²SCAN+rVV10 single point with band energies, 5 runs (12 atoms, 32 k-points): from 6 s (bands at 32 k-points) to 16 s (bands at 320 k-points) on 16 vCPUs (AMD EPYC), summing to 60 s.", "BoltzTraP2, band interpolation and Boltzmann transport (12 atoms, 4 bands, 338 irreducible k-points): 2 s on 4 vCPUs (Intel Xeon).", "Together these used 16 vCPU-minutes."]}}